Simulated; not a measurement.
{"material": "amorphous Al₃₉Ta₃₅Si₂₆ oxide", "family": "silicate, aluminate and oxynitride glasses", "design": {"Al": 39, "Mg": 0, "Sr": 0, "La": 0, "Y": 0, "Sc": 0, "Ta": 35, "Ti": 0, "nitrogen": 0}, "nominal_atomic_percent": {"Al": 13.09, "Ta": 11.74, "Si": 8.72, "O": 66.44}, "method": "One small cell of this glass, which a learned potential quenched from the melt. r²SCAN in the DFT code relaxed the atoms without spin, in a cell whose volume the potential had set, and HSE06 was run on the result. A gap lies between a cell's highest filled and lowest empty levels at Γ, so tail and defect states count. The formation energy is from the elements' crystals and O₂ and N₂ molecules, with no correction. The quench is many orders of magnitude faster than any real melt's, and the glass has no hydrogen or pores, so a deposited film may be denser or lighter. This composition may crystallise or unmix when it is really melted.", "check_against_measurements": "None of these values has been checked against measurements.", "atoms_in_the_cell": {"Al": 10, "O": 54, "Si": 7, "Ta": 10}, "shows_crystalline_order": false, "formation_energy_ev_per_atom": -3.001, "r2scan_gap_ev": 3.953, "hse06_gap_ev": 5.122, "relaxation": {"converged": true, "steps": 10, "energy_change_ev": -0.212, "largest_force_left_ev_per_angstrom": 0.054}, "structure_from_the_learned_potential": {"cubic_cell_side_angstrom": 10.594, "positions_angstrom": {"Al": [[8.524, 8.475, 9.161], [7.617, 1.445, 4.857], [4.985, 1.155, 3.198], [1.575, 7.999, 5.645], [5.285, 5.221, 10.021], [6.475, 3.856, 4.337], [1.11, 7.25, 1.789], [6.495, 0.084, 7.732], [3.358, 3.554, 4.265], [2.171, 10.019, 0.698]], "O": [[3.645, 5.292, 0.275], [8.259, 5.145, 0.415], [10.437, 4.572, 9.58], [2.071, 8.997, 6.976], [7.544, 0.355, 6.283], [5.948, 7.124, 7.153], [4.806, 0.263, 7.359], [4.831, 4.447, 3.797], [8.836, 8.996, 0.154], [1.193, 2.268, 4.22], [7.453, 4.194, 2.924], [10.174, 0.768, 5.875], [8.068, 8.589, 5.116], [4.979, 10.093, 3.728], [8.089, 2.257, 0.999], [7.884, 6.674, 2.637], [0.775, 8.932, 1.187], [6.522, 4.85, 5.906], [10.38, 3.564, 6.611], [4.011, 5.716, 6.159], [8.052, 3.076, 5.36], [9.275, 9.014, 2.775], [0.079, 6.765, 3.078], [10.362, 2.8, 2.196], [6.845, 1.106, 9.1], [2.581, 4.319, 2.822], [3.529, 9.259, 1.45], [1.119, 6.396, 0.293], [8.246, 4.561, 8.264], [2.139, 1.196, 7.1], [3.502, 2.048, 3.389], [6.05, 2.065, 4.289], [9.049, 5.952, 5.327], [5.203, 4.83, 8.286], [1.833, 3.35, 0.468], [1.932, 0.858, 1.604], [4.23, 8.625, 8.601], [9.884, 0.474, 1.282], [5.016, 7.066, 3.172], [2.492, 3.766, 5.815], [2.302, 4.971, 8.206], [2.381, 10.385, 9.615], [5.876, 6.901, 9.798], [9.008, 6.836, 9.065], [5.853, 5.467, 1.308], [2.744, 6.927, 2.299], [1.51, 6.312, 6.029], [2.586, 8.589, 4.362], [9.401, 9.324, 7.903], [5.461, 1.145, 1.503], [6.86, 9.058, 8.552], [8.543, 1.153, 3.437], [10.536, 8.512, 5.266], [5.732, 3.5, 10.364]], "Si": [[9.771, 9.48, 1.334], [8.986, 5.321, 9.553], [7.426, 5.345, 1.815], [5.449, 5.593, 6.913], [5.649, 7.892, 8.574], [9.182, 1.696, 2.08], [2.527, 5.234, 6.608]], "Ta": [[3.132, 10.149, 7.93], [0.919, 2.13, 6.032], [9.099, 7.419, 3.889], [1.661, 2.525, 2.251], [9.258, 9.683, 6.124], [6.479, 1.915, 0.144], [3.971, 8.634, 3.142], [4.096, 5.593, 2.257], [8.697, 4.491, 6.409], [1.686, 4.885, 10.02]]}}, "structure_relaxed_by_dft": {"cubic_cell_side_angstrom": 10.594, "positions_angstrom": {"Al": [[8.505, 8.462, 9.114], [7.55, 1.443, 4.868], [5.014, 1.152, 3.101], [1.595, 8.036, 5.635], [5.253, 5.234, 10.066], [6.375, 3.862, 4.35], [1.129, 7.225, 1.8], [6.495, 0.108, 7.746], [3.197, 3.499, 4.225], [2.191, 9.989, 0.692]], "O": [[3.597, 5.255, 0.323], [8.202, 5.126, 0.419], [10.411, 4.594, 9.613], [2.015, 9.092, 6.951], [7.571, 0.362, 6.293], [6.057, 7.069, 7.208], [4.812, 0.304, 7.365], [4.716, 4.429, 3.845], [8.871, 9.0, 0.088], [1.48, 2.313, 4.258], [7.351, 4.151, 2.926], [10.26, 0.791, 5.807], [8.084, 8.62, 5.093], [5.013, 10.111, 3.711], [8.176, 2.301, 1.024], [7.922, 6.603, 2.673], [0.776, 8.912, 1.191], [6.501, 4.798, 5.94], [10.379, 3.575, 6.619], [4.033, 5.814, 6.248], [8.057, 3.059, 5.334], [9.234, 8.934, 2.727], [0.106, 6.762, 3.103], [10.396, 2.718, 2.348], [6.888, 1.107, 9.114], [2.483, 4.377, 2.797], [3.56, 9.287, 1.467], [1.127, 6.41, 0.281], [8.239, 4.512, 8.259], [2.133, 1.256, 7.127], [3.564, 2.123, 3.119], [5.992, 2.067, 4.299], [9.029, 5.934, 5.359], [5.197, 4.821, 8.338], [1.802, 3.285, 0.405], [1.849, 0.836, 1.573], [4.21, 8.607, 8.463], [9.859, 0.443, 1.311], [5.018, 7.044, 3.222], [2.518, 3.819, 5.865], [2.295, 5.017, 8.233], [2.432, 10.385, 9.625], [5.787, 6.935, 9.835], [8.936, 6.809, 9.061], [5.817, 5.505, 1.349], [2.774, 6.978, 2.298], [1.536, 6.358, 6.052], [2.62, 8.627, 4.355], [9.383, 9.28, 7.815], [5.583, 1.08, 1.435], [6.842, 9.059, 8.553], [8.48, 1.094, 3.458], [10.538, 8.509, 5.222], [5.766, 3.521, 10.432]], "Si": [[9.763, 9.448, 1.308], [8.939, 5.299, 9.553], [7.384, 5.32, 1.83], [5.466, 5.576, 6.971], [5.641, 7.881, 8.566], [9.184, 1.655, 2.13], [2.556, 5.288, 6.635]], "Ta": [[3.144, 10.164, 7.925], [0.96, 2.159, 6.033], [9.119, 7.403, 3.891], [1.685, 2.527, 2.164], [9.282, 9.704, 6.062], [6.571, 1.951, 0.145], [4.009, 8.644, 3.154], [4.063, 5.589, 2.292], [8.679, 4.458, 6.404], [1.668, 4.892, 10.02]]}}, "run_times": ["a learned potential's quench at 7 K/ps in LAMMPS, 4 melts to a run, 4 runs (402 to 403 atoms): 3,153 to 3,649 s each on 4 vCPUs (AMD EPYC).", "a learned potential's quench of 6 small cells in LAMMPS (80 atoms): 243 s on 4 vCPUs (AMD EPYC).", "r²SCAN relaxation, 6 runs (80 to 81 atoms): 42 to 116 s each on 16 vCPUs (AMD EPYC, Intel Xeon).", "r²SCAN single point, 6 runs (80 to 81 atoms): 8 to 12 s each on 16 vCPUs (AMD EPYC).", "HSE06 single point, 6 runs (80 to 81 atoms): 21 to 35 s each on 16 vCPUs (AMD EPYC, Intel Xeon)."]}